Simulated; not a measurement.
{"formula": "La2Pt3Al5", "space_group": "Ibam", "property": "Bader charges", "method": {"name": "r²SCAN, with Bader's analysis of the density", "program": "our DFT code", "known_error": "In our tests on over 100 crystals, our DFT code's and VASP's mean charges of an element differed by 0.01 e in the median, and by about 0.3 e at most, in perchlorates, where our DFT code's match a calculation with all the electrons."}, "notes": ["Sites are numbered by element in the order of the structure's list, and are given only where an element's atoms differ by 0.05 e or more.", "A Bader charge is not an oxidation state: in a salt it's usually smaller, and in an alloy it also counts how the atoms share the space.", "Our own script averages the atoms' charges, and gives any maximum of the density on a bond between two like atoms of a non-metal or metalloid to those atoms.", "Electrons between the atoms, as in an electride, count as an atom's unless the density has a maximum there.", "The values leave out spin–orbit coupling."], "structure": {"cell": {"a": 10.597, "b": 12.6, "c": 5.88}, "sites": [["La", "8j", 0.2268, 0.3643, 0], ["Pt", "4a", 0, 0, 0.25], ["Pt", "8j", 0.1107, 0.6373, 0], ["Al", "4b", 0.5, 0, 0.25], ["Al", "8g", 0, 0.2231, 0.25], ["Al", "8j", 0.1542, 0.0998, 0]], "relaxed_in": "r²SCAN", "starting_structure": "a guess, made by putting other elements into another crystal's structure, and relaxing or resizing it with learned potentials"}, "values": {"mean_charges_e": {"La": 1.51, "Pt": -3.04, "Al": 1.22}, "charges_of_unlike_sites_e": {"Pt1": -2.68, "Pt2": -3.21, "Al1": 1.74, "Al2": 1.02, "Al3": 1.15}, "mean_basin_volumes_Å3": {"La": 21.6, "Pt": 32.9, "Al": 10.9}}, "ground_state": {"method": "r²SCAN", "program": "our DFT code", "energy_above_hull_meV_per_atom": 13, "magnetic_order": "none"}, "run_times": {"this_property": ["Our DFT code, r²SCAN single point with Bader charges (20 atoms, 288 k-points): 30 s on 16 vCPUs (AMD EPYC)."]}}